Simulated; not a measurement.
{"formula": "RbAu2Tl2", "space_group": "C2/m", "property": "Bader charges", "method": {"name": "r²SCAN, with Bader's analysis of the density", "program": "our DFT code", "known_error": "In our tests on over 100 crystals, our DFT code's and VASP's mean charges of an element differed by 0.01 e in the median, and by about 0.3 e at most, in perchlorates, where our DFT code's match a calculation with all the electrons."}, "notes": ["A Bader charge is not an oxidation state: in a salt it's usually smaller, and in an alloy it also counts how the atoms share the space.", "Our own script averages the atoms' charges, and gives any maximum of the density on a bond between two like atoms of a non-metal or metalloid to those atoms.", "Electrons between the atoms, as in an electride, count as an atom's unless the density has a maximum there.", "The values leave out spin–orbit coupling."], "caution": "The crystal's structure or ground state is in some doubt; see the notes after the results.", "values": {"mean_charges_e": {"Rb": 0.77, "Au": -0.55, "Tl": 0.17}, "mean_basin_volumes_Å3": {"Rb": 28.0, "Au": 28.5, "Tl": 32.1}}, "structure": {"cell": {"a": 12.175, "b": 4.72, "c": 5.466, "beta": 108.26}, "sites": [["Rb", "2a", 0, 0, 0], ["Au", "4i", 0.2562, 0, 0.8555], ["Tl", "4i", 0.3545, 0, 0.4312]], "relaxed_in": "r²SCAN", "starting_structure": "a guess, made by putting other elements into another crystal's structure, and relaxing or resizing it with learned potentials"}, "ground_state": {"method": "r²SCAN", "program": "our DFT code", "energy_above_hull_meV_per_atom": 0, "magnetic_order": "none"}, "notes_on_the_results": {"notes": ["The remaining notes are on the crystal's structure and ground state.", "Learned potentials relaxed some other structures of this formula and put them higher, and DFT didn't calculate them, so one may still be lower."]}, "run_times": {"this_property": ["Our DFT code, r²SCAN single point with Bader charges (5 atoms, 588 k-points): 11 s on 4 vCPUs (AMD EPYC)."]}}